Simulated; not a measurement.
{"property": "nucleation of a metal on a surface: a small cluster, flat against heaped", "metal": "W", "atoms": 5, "substrate": "α-cristobalite SiO₂(101) with 4.9 Cl per nm²", "series": ["W clusters on α-cristobalite SiO₂(101) with 4.9 Cl per nm², by the number of atoms", "Clusters of 5 atoms on α-cristobalite SiO₂(101) with 4.9 Cl per nm², by the metal", "Clusters of 5 W atoms, by the substrate"], "slab": "The slab was cut from the bulk crystal, with two sheets of tetrahedra. Its lowest layers are held at the bulk's places, and their cut bonds are capped with H. Its top was annealed with the learned potential PET-MAD-S 1.6, and r²SCAN+rVV10 then chose among several forms. Its cell has 104 atoms.", "method": "Plane-wave PAW DFT, with a dipole correction, a 2×2 k-mesh and 0.03 eV of Gaussian smearing, from which the energies are extrapolated to none. r²SCAN+rVV10 (cutoff 570 eV) chose the structures. PBEsol (510 eV) and rev-vdW-DF2 (510 eV) relaxed those again wherever they give a value, with no wider search. All are on r²SCAN+rVV10's lattice. In the DFT code each final energy had a search for lower electronic states with collinear spins, which doesn't try every magnetic order. There is no spin–orbit, zero-point or thermal term, and no vibrations were calculated. The free atom is in each method's lowest state, which needn't be the real atom's.", "search": "The learned potentials PET-MAD-S v1.6.0 and PET-OMat-S v1.0.0 (with D3) and a third one relaxed 486 random, grown and altered starts, and any that split or came within 4.3 Å of its periodic image was dropped. r²SCAN+rVV10 at 450 eV on a 1×1 k-mesh shifted off Γ began to relax 18 of their low structures, and went on with 8, of which 3 had the full settings. A potential also chose some of the relaxations' steps, but every structure here ends on DFT's own forces (at most 0.06 eV/Å, or 0.08 in the other relaxed methods).", "definitions": "A cluster is heaped if an atom sits on top of others, or stands over 1.2 Å above one and clearly further from the slab, so an upright one counts. Any other is called flat, and can be tilted, puckered or even three-dimensional. Either may be a saddle. One under which a bond of the slab has parted counts apart, as reacted. Reactions, alloying and defects weren't searched for. But for their difference, the energies are of the lower of flat and heaped, and a positive binding is a gain.", "known_errors": "This method missed our own marks against measurements. In r²SCAN+rVV10, dimers' binding on metals had a median error of 47% (0.09 eV; always guessing the measured median gives 34%), too strong in 6 of 14, with the right sign in 10 of 11 changes over 0.1 eV. Lone atoms' binding, nearly all on metals, had a median error of 26% (0.53 eV; always guessing the measured median gives 15%), too strong in 21 of 26, with the right sign in 48 of 62 changes over 0.1 eV. Whether the flat cluster of six is the lower gave the observed wetting in 50 of 59 pairs, and wrongly said 'wets' in 9 and 'does not wet' in 0, while guessing that metals alone are wetted gets 50. No nitride, silica or passivated face was among these. A search of twice the effort from another seed, on 25 random pairs of this sort, ended over 0.1 eV lower for 8 of 129 structures and as much higher for 1 (by at most 1.2 eV, or 11% of that one's binding against free atoms). It found 6 forms that the first hadn't, and missed 3. With a denser mesh (and a metal one layer thicker) or a wider sheet, the binding per atom of 12 clusters of four against free atoms moved by at most 0.09 eV (2%). Heaped less flat moved by at most 0.11 eV (10% of its mean size), but for one case whose new search missed the lowest heap, by 2.0 eV.", "doubts": ["Some of these results are doubtful; see the notes after them."], "energies_eV": {"binding per atom, against lone adatoms": {"r²SCAN+rVV10": 3.82}, "binding of the last atom, against a lone adatom": {"r²SCAN+rVV10": 5.12}, "energy per atom over the bulk metal": {"r²SCAN+rVV10": 4.2}, "binding per atom, against free atoms": {"r²SCAN+rVV10": 4.16}, "binding against two clusters, of 3 and 2 atoms": {"r²SCAN+rVV10": 7.26}}, "changes_of_form": ["In PBEsol the heaped cluster reacted with the surface.", "In rev-vdW-DF2 the heaped cluster reacted with the surface."], "forms_not_found": {"flat": "Of the flat structures that r²SCAN+rVV10 followed, 4 became heaped and 1 reacted with the surface."}, "reacted_over_the_lowest_intact_in_r²SCAN+rVV10_eV": -3.3, "structures_in_r²SCAN+rVV10": {"surface_cell_ang": [[12.86, 0.0], [-2.05, 12.69]], "heaped": {"shape": "three-dimensional", "raised_atoms": 2, "distances_between_neighbours_ang": [2.3, 2.3, 2.39, 2.39, 2.4, 2.4, 2.55, 2.83, 2.83], "each_atom's_nearest_in_the_slab_ang": ["Cl 2.75", "Cl 2.57", "Cl 4.59", "Cl 2.56", "Cl 4.46"], "heights_over_the_clean_slab's_highest_atom_but_H_ang": [1.04, 1.47, 3.33, 1.51, 3.42], "largest_move_of_a_slab_atom_but_H_ang": 0.31, "bader_charge_e": 0.12, "atoms'_Hirshfeld_moments_muB": [-0.1, 0.0, 0.0, 0.0, 0.1], "moment_of_the_cell_muB": 0.0, "highest_filled_and_lowest_empty_level_on_the_mesh_from_the_vacuum_eV": [-3.48, -2.7], "binding_within_the_cluster_lifted_off_and_frozen_eV": 19.1, "binding_of_that_frozen_cluster_to_the_slab_eV": 1.67, "distance_to_its_periodic_image_ang": 10.6, "atoms_from_its_middle_ang": ["W 0.91 1.01 -1.11", "W -1.37 0.37 -0.68", "W 0.72 0.84 1.17", "W 0.55 -1.32 -0.65", "W -0.80 -0.88 1.27"], "nearest_slab_atoms_ang": ["Cl 0.57 -3.36 -2.20", "Cl -3.49 0.19 -2.12", "Cl 2.24 2.86 -2.65"]}, "reacted": {"shape": "three-dimensional", "distances_between_neighbours_ang": [2.29, 2.33, 2.36, 2.38, 2.41, 2.59, 2.61, 2.8, 2.92], "each_atom's_nearest_in_the_slab_ang": ["O 2.33", "Cl 2.31, Si 2.48", "Cl 4.35", "Cl 2.69", "Si 3.23"], "heights_over_the_clean_slab's_highest_atom_but_H_ang": [0.27, 0.79, 2.47, 0.98, 1.19], "slab_bonds_parted": {"Cl–Si": 1}, "largest_move_of_a_slab_atom_but_H_ang": 2.68, "bader_charge_e": 1.2, "atoms'_Hirshfeld_moments_muB": [0.0, 0.0, 0.0, 0.0, 0.0], "moment_of_the_cell_muB": 0.0, "highest_filled_and_lowest_empty_level_on_the_mesh_from_the_vacuum_eV": [-3.69, -2.87], "distance_to_its_periodic_image_ang": 9.6, "atoms_from_its_middle_ang": ["W 1.11 0.62 -0.87", "W -1.34 -0.89 -0.35", "W 0.47 0.44 1.33", "W 0.96 -1.62 -0.16", "W -1.20 1.45 0.05"], "nearest_slab_atoms_ang": ["Cl -2.93 -2.23 0.66", "O 0.21 0.73 -3.02", "Si -1.22 -0.20 -2.73", "Cl 3.48 1.66 -1.57", "Cl 2.14 -3.85 -1.09"]}}, "lone_adatom": {"binding_against_the_free_atom_eV": {"r²SCAN+rVV10": 0.33, "PBEsol": 0.19, "rev-vdW-DF2": 0.31}, "in_r²SCAN+rVV10": {"each_atom's_nearest_in_the_slab_ang": ["Cl 3.47"], "heights_over_the_clean_slab's_highest_atom_but_H_ang": [0.8], "largest_move_of_a_slab_atom_but_H_ang": 0.06, "bader_charge_e": 0.08, "atoms'_Hirshfeld_moments_muB": [5.6], "moment_of_the_cell_muB": 6.0, "highest_filled_and_lowest_empty_level_on_the_mesh_from_the_vacuum_eV": [-4.15, -2.1]}}, "free_atom's_unpaired_electrons": {"r²SCAN+rVV10": 6.0, "PBEsol": 6.0, "rev-vdW-DF2": 6.0, "HSE06+D3(BJ)": 6.0}, "bulk_metal_cohesive_energy_eV": {"r²SCAN+rVV10": 8.35, "PBEsol": 9.14, "rev-vdW-DF2": 8.73}, "clean_slab_in_r²SCAN+rVV10": {"band_edges_from_the_vacuum_on_a_2x2_mesh_through_Gamma_eV": [-8.56, -1.8]}, "other_runs": "Those of the lone adatom, the clean slab and the other references are in this pair's record of two atoms, and each smaller cluster's in its own.", "notes_on_the_results": {"doubts": ["Under the heaped cluster of 4, a slab atom over 4.5 Å away moved by 0.4 Å, so its energy may include a change of the surface itself.", "With 1, 2, 3, 4 and 5 W a reacted structure lies lower in r²SCAN+rVV10, so the intact ones that the energies use are only metastable."]}, "run_times": ["relaxations with a learned potential, and not DFT, 4 runs (109 atoms): 1 to 29 s each on one shared H100.", "search for a cluster's structures on the learned potential PET-MAD-S v1.6.0 (109 atoms): 1,088 s on 8 vCPUs (AMD EPYC).", "search for a cluster's structures on the learned potential PET-OMat-S v1.0.0 (109 atoms): 1,068 s on 8 vCPUs (AMD EPYC).", "r²SCAN+rVV10 points of a first look at a cluster (first steps chosen on PET-MAD-S v1.6.0, corrected to them), in the DFT code, 4 runs (109 atoms): 364 to 1,501 s each on 8 vCPUs (AMD EPYC, AMD EPYC 9755, Intel Xeon).", "r²SCAN+rVV10 points of a first look at a cluster (first steps chosen on PET-OMat-S v1.0.0, corrected to them), in the DFT code, 8 runs (109 atoms): 360 to 826 s each on 8 vCPUs (AMD EPYC, AMD EPYC 9755, Intel Xeon).", "r²SCAN+rVV10 points of a first look at a cluster, in the DFT code, 6 runs (109 atoms): 423 to 1,304 s each on 8 vCPUs (AMD EPYC, AMD EPYC 9755, Intel Xeon).", "r²SCAN+rVV10 points that relax a cluster (first steps chosen on PET-OMat-S v1.0.0, corrected to them), in the DFT code, 3 runs (109 atoms): 1,177 to 2,124 s each on 8 vCPUs (AMD EPYC, AMD EPYC 9755).", "r²SCAN+rVV10 points that relax a cluster, in the DFT code, 4 runs (109 atoms): 92 to 621 s each on 8 vCPUs (AMD EPYC, AMD EPYC 9755, Intel Xeon).", "r²SCAN+rVV10 points that relax a cluster (first steps chosen on PET-MAD-S v1.6.0, corrected to them), in the DFT code (109 atoms): 293 s on 8 vCPUs (Intel Xeon).", "r²SCAN+rVV10 points that relax a cluster, with the search for lower states, in the DFT code, 3 runs (109 atoms): 828 to 3,158 s each on 16 vCPUs (AMD EPYC 9755, Intel Xeon).", "PBEsol points that relax a cluster, with the search for lower states, in the DFT code, 2 runs (109 atoms): 921 to 929 s each on 16 vCPUs (AMD EPYC, Intel Xeon).", "rev-vdW-DF2 points that relax a cluster, with the search for lower states, in the DFT code, 2 runs (109 atoms): 386 to 1,357 s each on 16 vCPUs (AMD EPYC, Intel Xeon).", "r²SCAN+rVV10 single points of a cluster lifted off its slab, with the search for lower states, in the DFT code (5 atoms): 1,516 s on 8 vCPUs (Intel Xeon)."]}